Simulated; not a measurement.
{"series": "Pairs of a vacancy of O with a defect on a site of Y in bixbyite Y2O3, at the charge +3", "what_changes": "the partner", "about": "These values are gathered from the members' own records, and the series may have further members that aren't given here. A pair of members is compared in the methods that have both. The methods disagree on it if two put it in opposite orders, each by more than any stated margin, and it's otherwise too close to tell if one is within that margin. Signs are counted likewise. A percentage is null where the mean size is within the margin. Agreement between methods doesn't show that they're right.", "quantities": [{"quantity": "the relaxation volume with the Fermi level tied to the conduction band's edge, in Å³", "methods_and_checks": ["Plane-wave PAW DFT, from supercells' stresses, with each method on its own lattice. Against measurements, and as a share of their mean size, HSE06 missed the volumes of 12 dopants in Si, Ge, GaAs and diamond by 20% on average, the pressure shifts of 16 levels in Si, Ge, GaAs and InP by 19%, and the traceless dipoles of 6 defects in Si and diamond by 26%, with every clear sign right. Most of those levels' shifts are largely the band's own. No other host was checked, and so no oxide or nitride."], "members": [{"member": "Ge on a site of Y", "note": "The stress and the energies under pressure disagree on this volume.", "HSE06": 7.5, "DD-r²SCAN": 6.5, "r²SCAN": 6.0}, {"member": "Si on a site of Y", "note": "This volume probably depends on the supercell.", "HSE06": 5.3, "DD-r²SCAN": 4.5, "r²SCAN": 3.8}], "agreement": {"margin": 0.7, "all methods": {"on_each_member's_sign": {"agree": 2, "disagree": 0}, "on_each_pair's_order": {"agree": 1, "disagree": 0}}, "DD-r²SCAN against HSE06": {"on_each_member's_sign": {"agree": 2, "disagree": 0}, "on_each_pair's_order": {"agree": 1, "disagree": 0}, "mean_difference": -0.9, "mean_absolute_difference_as_percent_of_the_mean_size": 14.1, "mean_absolute_difference_in_changes_between_members_as_percent_of_their_mean_size": 9.1}, "r²SCAN against HSE06": {"on_each_member's_sign": {"agree": 2, "disagree": 0}, "on_each_pair's_order": {"agree": 1, "disagree": 0}, "mean_difference": -1.5, "mean_absolute_difference_as_percent_of_the_mean_size": 23.4, "mean_absolute_difference_in_changes_between_members_as_percent_of_their_mean_size": 0.0}}}]}